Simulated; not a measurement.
{"property": "migration barrier, by several methods", "host": "GaP", "host_structure": "zinc-blende", "defect": "interstitial Cu", "charge": 1, "unpaired_electrons": 0, "definition": "The highest point of the lowest path that was found on which the guest can travel without end in at least one direction, counted from the defect's lowest form (a form is a relaxed local minimum), at a fixed charge and spin. As for diffusion in equilibrium, the path needn't pass through that form, though a guest that starts there has to get out of it first. The guest may take a host atom's site while that atom stays beside it (within 3.3 Å for the lowest form, unless the path has a lower one, and about 4.7 Å on the way, or 0.3 Å more in the larger cell). It leaves out the energy to form the defect, and any trapping at others. That path is r²SCAN's, for travel in all three dimensions. A rough first look in r²SCAN tried the charges +2, +1 and 0, and set aside +2 and 0, for which it had no lowest form that held its carriers. This one was taken as the only one left. It needn't be the stable one at a given Fermi level.", "in_every_method": "The structures are r²SCAN's, in fixed supercells on the host's r²SCAN lattice, and the other methods' values are at those. A method shares the doubts of those that it builds on. There is no zero-point, thermal or spin–orbit term, and the two functionals have no added dispersion term. The values are for supercells with no spin polarisation, and a state with opposite moments on two parts of the defect can be lower. A charged cell has a uniform background, and no correction, which would nearly cancel in a barrier.", "check_against_measurements": "The measured barriers were of guests and vacancies, mostly in silicon, all under 2.1 eV, and none of a halogen. RPA+ and CCSD(T) came no nearer than r²SCAN. The search can miss a lower form or path, which no later method would mend, and a measured barrier can include trapping or be along a harder direction.", "methods": [{"method": "r²SCAN", "program": "dft", "how": "Plane-wave PAW DFT, on the host's r²SCAN lattice, with the supercell fixed and all atoms free. Forms were relaxed from many starts and joined by climbing-image elastic bands, in r²SCAN at 420 eV, in 64 sites with 2×2×2 k-points. The search then went on from its low forms and hops in 216 sites with one mean-value k-point. In all it took 37 relaxations and 8 bands in r²SCAN. r²SCAN's barrier is from single points on the deciding structures, at 520 eV with 2×2×2 k-points. Those runs were made earlier, and aren't among the times below.", "known_error": "It missed 20 measured barriers in covalent semiconductors by 0.11 eV on average (at worst 0.75 too low).", "barrier_eV": 0.48}, {"method": "HSE06", "program": "dft", "how": "r²SCAN's value, plus the change from r²SCAN to HSE06 in self-consistent single points, in 64 sites at 520 eV with 2×2×2 k-points.", "known_error": "It missed 20 measured barriers in covalent semiconductors by 0.14 eV on average (at worst 0.76 too low).", "barrier_eV": 0.44}, {"method": "RPA+ on r²SCAN's orbitals", "program": "dft", "how": "r²SCAN's value, plus the change from r²SCAN to exact exchange with random-phase correlation and a local short-range correction, evaluated once on r²SCAN's orbitals. That is for the whole cell of 64 sites at 500 eV, without the cores' correlation, at the one k-point (½, ½, 0).", "known_error": "It missed 19 measured barriers in covalent semiconductors by 0.11 eV on average (at worst 0.78 too low). Another k-point moved its change by up to 0.24 eV in a test with a small gap, and by 0.03 or less in four others.", "barrier_eV": 0.42, "each_run_with_its_scf": ["13.3 minutes on 32 vCPUs, with 19 GiB", "14.7 minutes on 32 vCPUs, with 18 GiB"]}, {"method": "RPA+ on HSE06's orbitals", "program": "dft", "how": "HSE06's value, plus the change from HSE06 to exact exchange with random-phase correlation and a local short-range correction, evaluated once on HSE06's orbitals. That is for the whole cell of 64 sites at 500 eV, without the cores' correlation, at the one k-point (½, ½, 0).", "known_error": "It missed 20 measured barriers in covalent semiconductors by 0.11 eV on average (at worst 0.77 too low). Other k-points moved its change by up to 0.05 eV in five hops in Si and Ge.", "barrier_eV": 0.42, "each_run_with_its_scf": ["17.3 minutes on 32 vCPUs, with 24 GiB", "17.6 minutes on 32 vCPUs, with 24 GiB"]}, {"method": "CCSD(T) embedded in RPA+", "program": "dft", "how": "The value in RPA+ on HSE06's orbitals, plus the change when coupled cluster with singles, doubles and perturbative triples replaces it for a region around the defect, in the same cell and at the same k-point. It keeps about 8 to 11 virtual natural orbitals for each occupied one, with an MP2 correction for more. The rest of the crystal stays in RPA+.", "known_error": "It missed 20 measured barriers in covalent semiconductors by 0.11 eV on average (at worst 0.73 too low). A larger region or more virtual orbitals moved it by up to 0.03 eV in five simple closed-shell hops.", "why_null": "It wasn't run, since a region of whole shells, with all the nearest neighbours of the atoms that change, would have over about 48 occupied orbitals, the limit that was set for these machines' memory.", "barrier_eV": null}], "structures": {"about": "r²SCAN's places in the smaller cell, in Å, of the atoms near the change, at the minimum and then at the saddle, where like atoms are paired by nearness. The saddle needn't lie beside the minimum, so the arrows needn't show a single hop, and an atom's periodic image may be nearer to the guest than the place that is shown.", "unit_cell_ang": [[5.451, 0.0, 0.0], [0.0, 5.451, 0.0], [0.0, 0.0, 5.451]], "supercell_ang": [[0.0, 0.0, 10.902], [10.902, 0.0, 0.0], [0.0, 10.902, 0.0]], "atoms": ["Cu 0.00 0.00 0.00 → -1.24 1.35 1.37", "P 1.38 1.38 1.37 → 1.36 1.36 1.36", "P -1.38 -1.38 1.37 → -1.36 -1.36 1.36", "P 1.38 -1.38 -1.39 → 1.36 -1.37 -1.38", "P -1.38 1.38 -1.39 → -1.36 1.37 -1.37", "Ga 0.00 0.00 2.78 → 0.08 -0.10 2.81", "Ga 0.00 2.78 -0.01 → 0.07 2.81 -0.10", "Ga -2.78 0.00 -0.01 → -2.79 -0.05 -0.06", "Ga -2.73 2.73 2.72 → -2.79 2.78 2.76", "P -1.37 1.37 4.09 → -1.36 1.35 4.08", "P -1.37 4.10 1.36 → -1.36 4.09 1.35", "Ga 2.78 0.00 -0.01 → 2.72 -0.01 -0.02", "Ga 0.00 -2.78 -0.01 → 0.01 -2.73 -0.02", "Ga 0.00 0.00 -2.79 → 0.01 -0.01 -2.73", "P -4.10 1.37 1.36 → -4.10 1.36 1.35"]}, "run_times": ["r²SCAN single point, in the DFT code, 2 runs (65 atoms): 23 to 24 s each on 16 vCPUs (AMD EPYC).", "HSE06 single point, in the DFT code, 2 runs (65 atoms): 137 s each on 16 vCPUs (AMD EPYC).", "RPA+ single point on r²SCAN's orbitals, in the DFT code, 2 runs (65 atoms): 802 to 884 s each on 32 vCPUs (AMD EPYC).", "RPA+ single point on HSE06's orbitals, in the DFT code, 2 runs (65 atoms): 1,041 to 1,060 s each on 32 vCPUs (AMD EPYC)."]}